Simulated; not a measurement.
{"property": "how strain changes a point defect's energies", "host": "wurtzite GaN", "formula": "GaN", "defect": "K on a site of Ga", "symbol": "K_Ga", "method": "Plane-wave PAW DFT, in a supercell of 300 sites with one k-point at Γ, Gaussian smearing of 0.01 eV and no symmetry, at 0 K and without vibrations, dispersion or spin–orbit coupling. Each charge starts from its own lowest site, structure and spin, which a search of many sites, rebonded shapes and random moves had found in r²SCAN and HSE06, without strain. HSE06 relaxed the atoms to 0.005 eV/Å without strain, and to 0.01 at each strain of the series. DD-r²SCAN and r²SCAN each moved the atoms again, without strain. Each method has its own lattice and elastic constants, and its cutoff's middle is 510 eV in HSE06, 570 eV in DD-r²SCAN and 570 eV in r²SCAN. DD-r²SCAN is a dielectric-dependent global hybrid on r²SCAN, whose 18.4% of exact exchange is the inverse of r²SCAN's optical permittivity. G₀W₀ gives only the slope of the host's gap, on r²SCAN's orbitals and lattice and among 6×6×2 k-points, and warned that its gap or screening isn't converged. Each relaxed cell was searched for lower electronic states, with an open shell's net spin held. A strained one starts from the unstrained structure and magnetic order, so another form may come lower under strain. Dipoles come from the stress less the perfect supercell's, averaged over the defect's own symmetry. Charged formation energies have Kumagai and Oba's correction, with r²SCAN's static permittivity and its slope in the strain. Their dipoles take the band edge's own slope, in place of the program's estimated offset.", "known_error": "Against measurements, and as a share of their mean size, HSE06 missed the volumes of 12 dopants in Si, Ge, GaAs and diamond by 20% on average, the pressure shifts of 16 levels in Si, Ge, GaAs and InP by 19%, and the traceless dipoles of 6 defects in Si and diamond by 26%, with every clear sign right. Most of those levels' shifts are largely the band's own. No other host was checked, and so no oxide or nitride.", "definitions": "Strain and stress are positive in tension. The conventional cell's a lies along x and its b in the plane of x and y, and tensors are listed as xx, yy, zz, yz, xz and xy. The elastic dipole is minus the formation energy's slope in the strain, with the atoms' chemical potentials fixed. The relaxation volume is that energy's slope in the pressure, where 1 Å³ is 6.24 meV/GPa. It's the crystal's change of volume at a fixed number of sites. An atom's listed neighbours are only its nearest, and may leave out bonds that are over about a tenth longer. A charged defect's values depend on where its electrons go, and have the Fermi level tied to the valence band's top unless they name the conduction band. Where a strain splits either edge, dipoles and slopes take its mean, while the series takes the highest valence state and the lowest conduction one. Under biaxial strain the crystal is a film on the named plane with a free face, and under uniaxial stress a bar along the named direction with free sides, both by linear elasticity. Slopes are for the printed orientation under each equivalent plane or direction. The series takes at each sign the one that lowers the energy most, as if the defect could turn. Each charge is oriented and turned by itself, so the difference of two charges' printed slopes needn't be a level's. The values hold only for the printed form and its copies under the host's symmetry. Any form on an unlike site or along an unlike bond (basal instead of along c, or the reverse) wasn't strained, though it can lie close in energy and have slopes of the other sign.", "notes": ["At the charge 0: Another spin lay close in the search, so the spin is uncertain.", "By the search it can also take the charge +1 and +2, at which it wasn't strained.", "In r²SCAN the dipole of the charge 0 has other axes than in HSE06, so that state has turned or taken another distortion."], "host_crystal": {"space_group": "P6_3mc", "a_b_c_Å": {"HSE06": [3.185, 3.185, 5.178], "DD-r²SCAN": [3.171, 3.171, 5.157], "r²SCAN": [3.184, 3.184, 5.184]}, "volume_per_atom_Å3": {"HSE06": 11.37, "DD-r²SCAN": 11.23, "r²SCAN": 11.38}, "bulk_modulus_GPa": {"HSE06": 199, "DD-r²SCAN": 209, "r²SCAN": 196}, "elastic_constants_in_HSE06_GPa": {"C11": 368, "C12": 134, "C13": 96, "C33": 402, "C44": 101, "C66": 117}, "band_gap_eV": {"HSE06": 3.22, "DD-r²SCAN": 3.81, "r²SCAN": 2.37}, "gap_under_pressure_meV_per_GPa": {"HSE06": 38.6, "DD-r²SCAN": 37.6, "r²SCAN": 35.7, "G₀W₀": 46.2}, "dipole_to_add_per_unit_charge_for_the_conduction_band_in_HSE06_eV": [5.9, 5.9, 11.2, 0.0, 0.0, 0.0]}, "states": [{"charge": 0, "net_spin_μB": 2, "structure_in_HSE06": {"point_group_within_0.04_Å": "m", "in_words": "One K has 4 N at 2.35 to 2.41 Å and 12 Ga at 3.17 to 3.39 Å, and lies 0.20 Å from a site of Ga, which in the perfect crystal has 4 neighbours at a mean 1.95 Å. The host's other largest moves are N by 0.51 Å, N by 0.51 Å, N by 0.33 Å and N by 0.33 Å. The largest moments, in μB, are 0.72 on N, 0.72 on N and 0.11 on K.", "nearest_atoms_Å": ["K 0.00 0.00 0.00", "N 2.01 1.00 -0.68", "N -2.01 1.00 -0.68", "N 0.00 -2.31 -0.62", "N 0.00 -0.16 2.41", "Ga 1.64 2.71 0.15", "Ga -1.64 2.71 0.15", "Ga 1.64 0.79 -2.59", "Ga -1.64 0.79 -2.59", "Ga 0.00 -2.06 -2.47", "Ga 1.59 0.76 2.77", "Ga -1.59 0.76 2.77", "Ga -3.30 -0.19 0.15", "Ga 3.30 -0.19 0.15", "Ga 1.58 -2.96 0.12", "Ga -1.58 -2.96 0.12", "Ga 0.00 -2.00 2.74"]}, "Bader_charges_and_volumes_in_HSE06": "K +0.75 e and 14.9 Å³; the perfect host's Ga +1.69 e and 9.1 Å³; the perfect host's N -1.69 e and 13.7 Å³", "elastic_dipole_eV": {"HSE06": [19.8, 19.1, 18.1, -1.1, 0.0, 0.0], "DD-r²SCAN": [20.7, 19.6, 18.7, -1.3, 0.0, 0.0], "r²SCAN": [18.8, 18.8, 16.7, 0.0, 0.0, 0.0]}, "relaxation_volume_Å3": {"HSE06": 15.3, "DD-r²SCAN": 15.1, "r²SCAN": 14.8}, "slopes_of_the_formation_energy": {"meV_per_%_of_biaxial_strain": {"(0 0 1)": {"HSE06": -302, "DD-r²SCAN": -312, "r²SCAN": -297}}, "meV_per_%_of_strain_under_uniaxial_stress": {"[1 0 0]": {"HSE06": -108, "DD-r²SCAN": -112, "r²SCAN": -100}, "[1 1 0], [0 1 0]": {"HSE06": -100, "DD-r²SCAN": -102, "r²SCAN": -100}}}}, {"charge": -1, "net_spin_μB": 1, "structure_in_HSE06": {"point_group_within_0.04_Å": "m", "in_words": "One K has 4 N at 2.32 to 2.42 Å and 12 Ga at 3.16 to 3.37 Å, and lies 0.18 Å from a site of Ga, which in the perfect crystal has 4 neighbours at a mean 1.95 Å. The host's other largest moves are N by 0.56 Å, N by 0.40 Å, N by 0.38 Å and N by 0.38 Å. The largest moments, in μB, are 0.72 on N.", "nearest_atoms_Å": ["K 0.00 0.00 0.00", "N 1.90 1.10 -0.76", "N -0.15 -2.29 -0.70", "N -2.05 1.01 -0.70", "N -0.15 -0.09 2.41", "Ga 1.49 2.79 0.08", "Ga 3.16 -0.11 0.08", "Ga 1.49 0.86 -2.66", "Ga 1.45 0.83 2.72", "Ga -0.15 -1.98 -2.54", "Ga -1.79 0.86 -2.54", "Ga -1.80 2.69 0.05", "Ga 1.43 -2.90 0.05", "Ga -1.75 0.83 2.69", "Ga -0.15 -1.93 2.69", "Ga -3.37 -0.07 0.05", "Ga -1.74 -2.88 0.05"]}, "Bader_charges_and_volumes_in_HSE06": "K +0.73 e and 14.8 Å³", "elastic_dipole_eV": {"HSE06": [19.3, 18.6, 18.9, -0.7, -1.1, 0.6], "DD-r²SCAN": [20.0, 19.1, 19.5, -0.7, -1.3, 0.7], "r²SCAN": [18.6, 17.8, 18.1, -0.6, -1.1, 0.7]}, "relaxation_volume_Å3": {"HSE06": 15.2, "DD-r²SCAN": 15.0, "r²SCAN": 14.8}, "relaxation_volume_with_the_Fermi_level_at_the_conduction_band_Å3": {"HSE06": 9.1, "DD-r²SCAN": 9.0, "r²SCAN": 9.1}, "slopes_of_the_formation_energy": {"meV_per_%_of_biaxial_strain": {"(0 0 1)": {"HSE06": -288, "DD-r²SCAN": -297, "r²SCAN": -279}}, "meV_per_%_of_strain_under_uniaxial_stress": {"[1 0 0], [1 1 0]": {"HSE06": -102, "DD-r²SCAN": -105, "r²SCAN": -99}, "[0 1 0]": {"HSE06": -89, "DD-r²SCAN": -89, "r²SCAN": -84}}}}, {"charge": -2, "net_spin_μB": 0, "structure_in_HSE06": {"point_group_within_0.1_Å": "3m", "in_words": "One K has 4 N at 2.40 to 2.43 Å and 12 Ga at 3.20 to 3.26 Å, and lies on a site of Ga, which in the perfect crystal has 4 neighbours at a mean 1.95 Å. The host's other largest moves are N by 0.52 Å, N by 0.44 Å, N by 0.44 Å and N by 0.44 Å.", "nearest_atoms_Å": ["K 0.00 0.00 0.00", "N 0.00 -2.25 -0.83", "N 1.95 1.13 -0.83", "N -1.95 1.13 -0.83", "N 0.00 0.00 2.43", "Ga -1.61 0.93 2.60", "Ga 1.61 0.93 2.60", "Ga 0.00 -1.86 2.60", "Ga -3.23 0.03 -0.07", "Ga 1.64 2.78 -0.07", "Ga -1.64 2.78 -0.07", "Ga 1.59 -2.81 -0.07", "Ga -1.59 -2.81 -0.07", "Ga 3.23 0.03 -0.07", "Ga 0.00 -1.89 -2.65", "Ga 1.63 0.94 -2.65", "Ga -1.63 0.94 -2.65"]}, "Bader_charges_and_volumes_in_HSE06": "K +0.72 e and 14.9 Å³", "elastic_dipole_eV": {"HSE06": [19.3, 19.3, 20.9, 0.0, 0.0, 0.0], "DD-r²SCAN": [19.8, 19.8, 21.6, 0.0, 0.0, 0.0], "r²SCAN": [18.4, 18.4, 20.4, 0.0, 0.0, 0.0]}, "relaxation_volume_Å3": {"HSE06": 16.0, "DD-r²SCAN": 15.7, "r²SCAN": 15.5}, "relaxation_volume_with_the_Fermi_level_at_the_conduction_band_Å3": {"HSE06": 3.6, "DD-r²SCAN": 3.6, "r²SCAN": 4.1}, "slopes_of_the_formation_energy": {"meV_per_%_of_biaxial_strain": {"(0 0 1)": {"HSE06": -285, "DD-r²SCAN": -291, "r²SCAN": -271}}, "meV_per_%_of_strain_under_uniaxial_stress": {"[1 0 0], [1 1 0], [0 1 0]": {"HSE06": -97, "DD-r²SCAN": -98, "r²SCAN": -91}}}}], "levels": [{"transition": "(0/-1)", "above_the_valence_band_eV": {"HSE06": 1.19, "DD-r²SCAN": 1.49, "r²SCAN": 0.76}, "growth_of_its_distance_from_the_valence_band_meV_per_GPa": {"HSE06": 0, "DD-r²SCAN": -1, "r²SCAN": 0}, "growth_of_its_distance_from_the_conduction_band_meV_per_GPa": {"HSE06": 39, "DD-r²SCAN": 38, "r²SCAN": 35}}, {"transition": "(-1/-2)", "above_the_valence_band_eV": {"HSE06": 1.62, "DD-r²SCAN": 1.94, "r²SCAN": 1.18}, "growth_of_its_distance_from_the_valence_band_meV_per_GPa": {"HSE06": 5, "DD-r²SCAN": 4, "r²SCAN": 4}, "growth_of_its_distance_from_the_conduction_band_meV_per_GPa": {"HSE06": 34, "DD-r²SCAN": 33, "r²SCAN": 31}}], "agreement_of_the_methods": "Each of the defect's volumes and slopes has 3 methods. Of the 16 that aren't close to zero, they agree on every sign, and their range is a median 6% of the largest size. They agree on the order of the charges' volumes.", "series_in_HSE06": {"hydrostatic_pressure": {"volume_change_%": [-1.5, 0.0, 1.5], "pressure_GPa": [3.09, 0.0, -2.88], "band_gap_eV": [3.341, 3.225, 3.11], "charge_0": {"change_in_formation_energy_meV": [287, 0, -284], "mean_distance_from_K_to_its_4_nearest_N_Å": [2.36, 2.375, 2.39]}, "charge_-1": {"change_in_formation_energy_meV": [285, 0, -283], "mean_distance_from_K_to_its_4_nearest_N_Å": [2.368, 2.383, 2.398]}, "charge_-2": {"change_in_formation_energy_meV": [298, 0, -295], "mean_distance_from_K_to_its_4_nearest_N_Å": [2.396, 2.41, 2.423]}, "(0/-1)_above_the_valence_band_eV": [1.187, 1.189, 1.19], "(-1/-2)_above_the_valence_band_eV": [1.636, 1.624, 1.612]}, "biaxial_strain_on_(0 0 1)": {"strain_%": [-2.0, -1.0, 0.0, 1.0, 2.0], "stress_GPa": [-9.77, -4.71, 0.0, 4.37, 8.4], "volume_change_per_unit_strain": 1.52, "band_gap_eV": [3.321, 3.282, 3.225, 3.094, 2.944], "rise_of_the_valence_top_beyond_its_mean_slope_meV": [15, 4, 0, 62, 137], "charge_0": {"change_in_formation_energy_meV": [579, 297, 0, -307, -621], "mean_distance_from_K_to_its_4_nearest_N_Å": [2.341, 2.357, 2.375, 2.394, 2.413]}, "charge_-1": {"change_in_formation_energy_meV": [535, 278, 0, -355, -732], "mean_distance_from_K_to_its_4_nearest_N_Å": [2.351, 2.366, 2.383, 2.401, 2.42]}, "charge_-2": {"change_in_formation_energy_meV": [505, 269, 0, -415, -867], "mean_distance_from_K_to_its_4_nearest_N_Å": [2.38, 2.395, 2.41, 2.426, 2.444]}, "(0/-1)_above_the_valence_band_eV": [1.144, 1.171, 1.189, 1.141, 1.079], "(-1/-2)_above_the_valence_band_eV": [1.594, 1.614, 1.624, 1.564, 1.488]}, "uniaxial_stress_along_[1 0 0]_unless_another_is_named": {"strain_%": [-1.0, 0.0, 1.0], "stress_GPa": [-3.15, 0.0, 3.02], "volume_change_per_unit_strain": 0.52, "band_gap_eV": [3.206, 3.225, 3.166], "rise_of_the_valence_top_beyond_its_mean_slope_meV": [39, 0, 36], "charge_0": {"direction": ["[1 1 0]", null, "[1 0 0]"], "change_in_formation_energy_meV": [94, 0, -112], "mean_distance_from_K_to_its_4_nearest_N_Å": [2.37, 2.375, 2.383]}, "charge_-1": {"direction": ["[0 1 0]", null, "[1 0 0]"], "change_in_formation_energy_meV": [45, 0, -142], "mean_distance_from_K_to_its_4_nearest_N_Å": [2.378, 2.383, 2.39]}, "charge_-2": {"change_in_formation_energy_meV": [15, 0, -172], "mean_distance_from_K_to_its_4_nearest_N_Å": [2.404, 2.41, 2.415]}, "(0/-1)_above_the_valence_band_eV": [1.14, 1.189, 1.158], "(-1/-2)_above_the_valence_band_eV": [1.593, 1.624, 1.594]}}, "run_times": ["HSE06 relaxation and search for lower states of the perfect supercell, in the DFT code (300 atoms): 44 s on one H100.", "HSE06 relaxation and search for lower states, in the DFT code, 3 runs (300 atoms): 48 to 62 s each on one H100.", "HSE06 relaxations and searches for lower states under strain of the perfect supercell, in the DFT code, 5 runs (300 atoms): 83 to 145 s each on one H200.", "HSE06 relaxations and searches for lower states under strain, in the DFT code, 3 runs (300 atoms): 322 to 364 s each on one H100.", "DD-r²SCAN relaxation and search for lower states of the perfect supercell, in the DFT code (300 atoms): 58 s on one H200.", "DD-r²SCAN relaxation and search for lower states, in the DFT code, 3 runs (300 atoms): 70 to 77 s each on one H100.", "r²SCAN relaxation and search for lower states of the perfect supercell, in the DFT code (300 atoms): 103 s on 32 vCPUs (AMD EPYC).", "r²SCAN relaxation and search for lower states, in the DFT code, 3 runs (300 atoms): 121 to 372 s each on 32 vCPUs (AMD EPYC, Intel Xeon)."]}